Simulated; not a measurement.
{"material": "P2₁/c La₂Si₂O₇(011) on I4₁/a CaMoO₄(001)", "family": "junctions of semiconductors and insulators", "design": {"substrate": "CaMoO4", "film": "La2Si2O7", "fit": 1}, "method": "One abrupt interface between two stoichiometric slabs in vacuum, at 0 K, with the film strained to the substrate. Indices are on the axes of each space group's standard setting. Each crystal was relaxed beforehand in r²SCAN+rVV10 in VASP. The learned potential PET-MAD ranked its faces and endings, and with D3 chose the arrangement, and but for magnetic metals and some other magnets set the film's thinning and inner displacements and each slab's far face, which DFT holds as they are. r²SCAN+rVV10 in our DFT code (PAW, 480 eV, dipole correction) relaxed up to 6 Å on each side of the interface, and the same atoms of each slab alone, for up to three pairs of endings. The values are those of the pair with the highest work of separation less the cost of its two cuts, which is the potential's less what the bare slabs gain in DFT. Band edges are those of the unstrained bulk crystals in HSE06, plus any spin–orbit shift from r²SCAN in VASP, lined up by the atoms' potentials in each slab's middle, and followed to the interface along any field there.", "check_against_measurements": {"summary": "The valence offsets were compared with published measurements on 103 pairs, whatever face was measured, and the conduction offsets on 40, many of them derived from measured gaps. They were 0.91 and 0.93 eV off (root mean square). Half of the valence offsets were within 0.38 eV, but 19 missed by over 1 eV, and the worst by 3.9 eV. Sorted afterwards, those with a face that is said to be made neutral by a partly filled plane, or with a warning of a field, did no better than predicting no change, and those with a gap of over 6 eV were about 1.2 eV off. The work and the dipole are unchecked. About a fifth of the library was added after this comparison: most of its magnets, ordered alloys and semimetals, every crystal of over 24 atoms, and those with Pr, Nd or a noble gas.", "properties": {"valence offset": {"bar": "missed, with a mean error in a change of 0.92 eV, against a bar of 0.35 and 1.76 for predicting no change", "least_change_taken_as_resolved": "0.95 eV"}, "conduction offset": {"bar": "missed, with a mean error in a change of 0.70 eV, against a bar of 0.35 and 1.42 for predicting no change", "least_change_taken_as_resolved": "0.95 eV"}}}, "known_limit": "Our DFT code often warns that a k-mesh, which is shifted off Γ, lacks the crystal's symmetry. For 107 bulk crystals with that warning, the HSE06 gaps were within 0.1 eV of VASP's. Its effect on the slabs is untested.", "warnings": ["Only those faces of La₂Si₂O₇ that have small cells were tried, so it may have one of lower energy.", "Nothing tests how far the two crystals would react in time, or whether this interface could be grown. Other faces, endings or oxygen contents can give very different values."], "caution": "Some of these results are doubtful; see the notes after them.", "substrate": {"formula": "CaMoO4", "space_group": "I4_1/a", "lattice_lengths_A": [5.209, 5.209, 11.305], "face": "(001)", "cells_in_the_ending": 1, "outer_planes_before_relaxing": "O₂, CaMo at 1.0 Å, O₂ at 1.9 Å, O₂ at 2.8 Å", "on_the_relaxed_bare_face": "each element's outermost atom lies at a depth of 0.0 Å for O, 1.0 Å for Mo and 1.0 Å for Ca", "hse06_gap_eV": 4.82, "r2scan_rvv10_gap_without_spin_orbit_coupling_eV": 3.75, "spin_orbit_coupling_included": true, "bare_ionisation_energy_eV": 8.49, "bare_electron_affinity_eV": 3.67}, "film": {"formula": "La2Si2O7", "space_group": "P2_1/c", "lattice_lengths_A": [5.424, 8.746, 14.177], "face": "(011)", "cells_in_the_ending": 1, "outer_planes_before_relaxing": "La, La at 0.4 Å, O₂ at 0.9 Å, O₃ at 1.4 Å (the cut goes through a plane of La₂O, and leaves it partly filled, with La)", "on_the_relaxed_bare_face": "each element's outermost atom lies at a depth of 0.0 Å for La, 0.3 Å for O and 1.3 Å for Si", "note": "The lattice lengths are the unstrained crystal's, and the bare levels the strained film's.", "hse06_gap_eV": 6.95, "r2scan_rvv10_gap_without_spin_orbit_coupling_eV": 5.57, "spin_orbit_coupling_included": true, "bare_ionisation_energy_eV": 4.97, "bare_electron_affinity_eV": -1.98}, "fit": "1 cell of La₂Si₂O₇(011) on 3 of CaMoO₄(001), with [100] along [100], in 81.4 Å² and 258 atoms; the film is strained by −0.9% and −4.0% in the plane and +2.0% along its normal", "values": {"valence_offset_eV": 1.62, "conduction_offset_eV": 3.75, "work_of_separation_J_per_m2": 0.72, "shortest_distance_across_A": 2.37, "interface_dipole_eV": -1.89, "alignment": "staggered (type II), with the lower conduction edge in CaMoO₄ and the higher valence edge in La₂Si₂O₇"}, "standard_errors": {}, "definitions": {"valence_offset_eV": "The film's valence edge less the substrate's.", "conduction_offset_eV": "The film's conduction edge less the substrate's.", "work_of_separation_J_per_m2": "The energy to part the interface into two relaxed slabs, with the film still strained.", "shortest_distance_across_A": "The shortest distance between an atom of the substrate and one of the film.", "interface_dipole_eV": "How far joining raises the film's levels against the substrate's, from where a common vacuum level puts them."}, "search": ["the learned potential PET-MAD, with D3's dispersion, relaxed 32 placings, and has a work of separation of 0.86 J/m² for this one", "CaMoO₄ ends, before relaxing and in one cell of its face, in O₂, CaMo at 1.0 Å, O₂ at 1.9 Å, O₂ at 2.8 Å", "La₂Si₂O₇ ends, before relaxing and in one cell of its face, in La, La at 0.4 Å, O₂ at 0.9 Å, O₃ at 1.4 Å (the cut goes through a plane of La₂O, and leaves it partly filled, with La)"], "other_endings": [], "bonding": "shortest distance across 2.37 Å (O–Ca, the film's atom first); contacts within 1.17 times their covalent radii and 0.7 Å of both atoms' shortest: O–Ca 2.5 per nm² at 2.37–2.48 Å, La–O 6.1 per nm² at 2.46–2.84 Å, O–Mo 1.2 per nm² at 2.49 Å", "structure": {"cell_A": [[5.209, 0.0, 0.0], [0.0, 15.628, 0.0], [0.0, 0.0, 56.0]], "symbols": "O O Ca Mo O O O O Ca Mo O O O O Ca Mo O O O O Ca Mo O O O O Ca Mo O O O O Ca Mo O O O O Ca Mo O O O O Ca Mo O O O O Ca Mo O O O O Ca Mo O O O O Ca Mo O O O O Ca Mo O O O O Ca Mo O O O O Ca Mo O O O O Ca Mo O O O O Ca Mo O O O O Ca Mo O O O O Ca Mo O O O O Ca Mo O O O O Ca Mo O O O O Ca Mo O O La La O O O O O La O Si O O Si O Si Si O O O La O O O O La O O O Si Si O Si O O Si O La O O O O O La La La La O O O O O La O Si O O Si O Si Si O O O La O O O O La O O O Si Si O Si O O Si O La O O O O O La La La La O O O O O La O Si O O Si O Si Si O O O La O O O O La O O O Si Si O Si O O Si O La O O O O O La La", "substrate_atoms": 126, "positions_from_the_learned_potential_A": [[0.88, 4.06, 6.84], [4.33, 1.16, 6.85], [2.6, 2.6, 7.87], [5.21, 0.0, 7.82], [3.92, 4.32, 8.72], [1.28, 0.89, 8.72], [1.26, 3.45, 9.66], [3.96, 1.76, 9.66], [2.6, 0.0, 10.6], [5.21, 2.6, 10.6], [4.41, 3.85, 11.57], [0.8, 1.36, 11.57], [3.4, 1.34, 12.48], [1.81, 3.87, 12.48], [0.0, 0.0, 13.45], [2.6, 2.6, 13.45], [1.34, 1.81, 14.42], [3.87, 3.4, 14.42], [3.87, 0.8, 15.31], [1.34, 4.41, 15.31], [0.0, 2.6, 16.28], [2.6, 0.0, 16.28], [1.81, 1.26, 17.24], [3.4, 3.95, 17.24], [0.8, 3.95, 18.13], [4.41, 1.26, 18.13], [2.6, 2.6, 19.1], [0.0, 0.0, 19.1], [3.95, 4.41, 20.07], [1.26, 0.8, 20.07], [1.27, 3.4, 20.96], [3.94, 1.77, 20.98], [2.62, 15.59, 21.92], [0.02, 2.56, 21.9], [4.39, 3.8, 22.88], [0.86, 1.34, 22.88], [3.5, 1.29, 23.85], [1.83, 3.95, 23.78], [0.04, 15.58, 24.71], [2.68, 2.65, 24.67], [1.37, 1.89, 25.58], [3.91, 3.45, 25.66], [0.88, 9.27, 6.84], [4.33, 6.37, 6.85], [2.6, 7.81, 7.87], [5.21, 5.21, 7.82], [3.92, 9.53, 8.72], [1.28, 6.1, 8.72], [1.26, 8.66, 9.66], [3.96, 6.97, 9.66], [2.6, 5.21, 10.6], [5.21, 7.81, 10.6], [4.41, 9.06, 11.57], [0.8, 6.57, 11.57], [3.4, 6.55, 12.48], [1.81, 9.08, 12.48], [0.0, 5.21, 13.45], [2.6, 7.81, 13.45], [1.34, 7.01, 14.42], [3.87, 8.61, 14.42], [3.87, 6.01, 15.31], [1.34, 9.62, 15.31], [0.0, 7.81, 16.28], [2.6, 5.21, 16.28], [1.81, 6.47, 17.24], [3.4, 9.16, 17.24], [0.8, 9.16, 18.13], [4.41, 6.47, 18.13], [2.6, 7.81, 19.1], [0.0, 5.21, 19.1], [3.95, 9.62, 20.07], [1.26, 6.01, 20.07], [1.26, 8.66, 21.03], [3.97, 7.03, 20.97], [2.6, 5.2, 21.83], [5.18, 7.86, 21.94], [4.33, 9.07, 22.93], [0.85, 6.64, 22.93], [3.42, 6.44, 23.69], [1.71, 9.12, 23.95], [5.2, 5.19, 24.54], [2.55, 7.7, 24.62], [1.39, 6.85, 25.68], [3.86, 8.33, 25.6], [0.88, 14.48, 6.84], [4.33, 11.58, 6.85], [2.6, 13.02, 7.87], [5.21, 10.42, 7.82], [3.92, 14.74, 8.72], [1.28, 11.31, 8.72], [1.26, 13.87, 9.66], [3.96, 12.18, 9.66], [2.6, 10.42, 10.6], [5.21, 13.02, 10.6], [4.41, 14.27, 11.57], [0.8, 11.78, 11.57], [3.4, 11.76, 12.48], [1.81, 14.28, 12.48], [0.0, 10.42, 13.45], [2.6, 13.02, 13.45], [1.34, 12.22, 14.42], [3.87, 13.82, 14.42], [3.87, 11.22, 15.31], [1.34, 14.83, 15.31], [0.0, 13.02, 16.28], [2.6, 10.42, 16.28], [1.81, 11.68, 17.24], [3.4, 14.37, 17.24], [0.8, 14.37, 18.13], [4.41, 11.68, 18.13], [2.6, 13.02, 19.1], [0.0, 10.42, 19.1], [3.95, 14.83, 20.07], [1.26, 11.22, 20.07], [1.29, 13.8, 21.03], [3.93, 12.22, 21.05], [2.59, 10.46, 21.98], [0.01, 13.01, 21.97], [4.41, 14.27, 22.94], [0.79, 11.78, 22.99], [3.38, 11.72, 24.04], [1.83, 14.38, 23.92], [5.2, 10.59, 24.94], [2.63, 13.11, 24.89], [1.36, 12.47, 25.95], [3.9, 13.9, 25.8], [3.19, 0.46, 49.16], [3.22, 6.31, 48.9], [1.68, 14.42, 48.86], [4.29, 14.17, 48.56], [0.41, 6.68, 48.64], [3.0, 8.25, 48.13], [5.03, 1.52, 48.47], [3.01, 12.17, 47.81], [1.91, 4.84, 47.61], [0.5, 14.19, 47.78], [2.24, 1.54, 47.44], [4.42, 4.74, 47.56], [0.54, 5.64, 47.4], [4.33, 10.33, 47.11], [0.65, 1.32, 47.09], [3.12, 9.29, 46.9], [0.77, 12.77, 47.09], [1.85, 10.28, 46.8], [0.47, 15.38, 46.65], [3.15, 3.4, 46.12], [0.53, 6.25, 45.86], [0.22, 2.28, 45.87], [3.42, 12.53, 45.65], [3.24, 8.41, 45.53], [0.46, 11.27, 45.18], [2.96, 14.87, 44.58], [1.8, 4.37, 44.41], [2.85, 1.88, 44.24], [0.57, 5.42, 44.46], [3.14, 13.29, 44.26], [4.45, 4.52, 44.21], [3.15, 8.91, 44.0], [4.35, 9.94, 43.64], [1.82, 12.71, 43.53], [3.0, 0.46, 43.54], [1.79, 9.71, 43.6], [0.48, 2.41, 43.45], [4.38, 12.96, 43.28], [0.82, 6.27, 43.11], [3.36, 7.69, 42.98], [4.35, 0.51, 42.63], [1.8, 0.4, 42.43], [3.07, 5.39, 42.29], [0.45, 8.28, 42.08], [3.08, 11.25, 41.85], [0.46, 14.14, 41.64], [1.73, 3.5, 41.5], [4.39, 3.39, 41.3], [0.16, 11.83, 40.95], [2.71, 13.26, 40.82], [4.36, 6.57, 40.65], [3.04, 1.49, 40.48], [1.73, 9.82, 40.33], [0.53, 3.44, 40.39], [1.71, 6.81, 40.4], [4.38, 9.58, 40.29], [0.38, 10.62, 39.92], [4.32, 15.02, 39.76], [0.38, 6.26, 39.66], [2.99, 14.13, 39.5], [0.75, 2.07, 39.58], [1.74, 15.14, 39.42], [0.54, 4.67, 39.34], [3.05, 8.16, 38.81], [0.35, 11.08, 38.37], [0.09, 7.07, 38.3], [3.41, 1.64, 38.2], [3.14, 13.25, 38.13], [0.45, 0.55, 37.68], [2.96, 4.03, 37.16], [1.76, 9.2, 37.08], [2.75, 6.63, 36.91], [0.51, 10.2, 37.0], [3.12, 2.44, 36.84], [4.39, 9.3, 36.74], [3.12, 13.71, 36.58], [4.33, 14.74, 36.21], [1.79, 1.88, 36.1], [2.97, 5.26, 36.11], [1.76, 14.51, 36.17], [0.45, 7.21, 36.03], [4.35, 2.13, 35.85], [0.79, 11.07, 35.68], [3.34, 12.49, 35.55], [4.32, 5.31, 35.2], [1.77, 5.2, 35.0], [3.04, 10.18, 34.87], [0.42, 13.08, 34.65], [3.05, 0.42, 34.42], [0.43, 3.32, 34.21], [1.7, 8.3, 34.08], [4.36, 8.19, 33.87], [0.13, 1.01, 33.52], [2.69, 2.43, 33.39], [4.33, 11.37, 33.22], [3.02, 6.29, 33.05], [1.71, 14.62, 32.9], [0.49, 8.21, 32.98], [1.67, 11.61, 32.97], [4.37, 14.36, 32.88], [0.35, 15.42, 32.48], [4.27, 4.16, 32.28], [0.36, 11.02, 32.22], [2.91, 3.28, 32.05], [0.68, 6.76, 32.34], [1.73, 4.39, 32.09], [0.54, 9.42, 31.92], [3.04, 12.99, 31.24], [0.26, 0.29, 30.95], [0.1, 11.72, 30.8], [3.47, 6.93, 30.89], [2.79, 2.33, 30.76], [0.31, 5.38, 30.36], [3.52, 8.94, 29.03], [1.63, 14.01, 29.71], [2.78, 11.52, 29.15], [0.36, 15.01, 29.58], [3.08, 7.36, 29.4], [4.34, 13.95, 29.49], [2.88, 3.0, 29.25], [4.26, 3.82, 29.27], [1.51, 7.2, 29.14], [3.04, 10.28, 28.16], [1.6, 3.93, 28.98], [0.47, 12.22, 28.55], [4.07, 6.54, 28.41], [0.42, 0.25, 28.24], [3.01, 1.93, 28.07], [4.31, 10.57, 27.18], [1.69, 9.96, 27.35], [0.2, 2.37, 27.78], [0.22, 8.17, 27.53]], "relaxed_positions_A": [[0.88, 4.06, 6.84], [4.33, 1.16, 6.85], [2.6, 2.6, 7.87], [5.21, 0.0, 7.82], [3.92, 4.32, 8.72], [1.28, 0.89, 8.72], [1.26, 3.45, 9.66], [3.96, 1.76, 9.66], [2.6, 0.0, 10.6], [5.21, 2.6, 10.6], [4.41, 3.85, 11.57], [0.8, 1.36, 11.57], [3.4, 1.34, 12.48], [1.81, 3.87, 12.48], [0.0, 0.0, 13.45], [2.6, 2.6, 13.45], [1.34, 1.81, 14.42], [3.87, 3.4, 14.42], [3.87, 0.8, 15.31], [1.34, 4.41, 15.31], [0.0, 2.6, 16.28], [2.6, 0.0, 16.28], [1.81, 1.26, 17.24], [3.4, 3.95, 17.24], [0.8, 3.95, 18.13], [4.41, 1.26, 18.13], [2.6, 2.6, 19.1], [0.0, 0.0, 19.1], [3.95, 4.41, 20.07], [1.26, 0.8, 20.07], [1.25, 3.41, 20.96], [3.96, 1.79, 20.98], [2.64, 15.6, 21.96], [0.01, 2.59, 21.93], [4.37, 3.82, 22.91], [0.87, 1.35, 22.87], [3.53, 1.3, 23.83], [1.79, 3.95, 23.78], [0.08, 15.55, 24.77], [2.68, 2.66, 24.65], [1.39, 1.87, 25.56], [3.87, 3.46, 25.67], [0.88, 9.27, 6.84], [4.33, 6.37, 6.85], [2.6, 7.81, 7.87], [5.21, 5.21, 7.82], [3.92, 9.53, 8.72], [1.28, 6.1, 8.72], [1.26, 8.66, 9.66], [3.96, 6.97, 9.66], [2.6, 5.21, 10.6], [5.21, 7.81, 10.6], [4.41, 9.06, 11.57], [0.8, 6.57, 11.57], [3.4, 6.55, 12.48], [1.81, 9.08, 12.48], [0.0, 5.21, 13.45], [2.6, 7.81, 13.45], [1.34, 7.01, 14.42], [3.87, 8.61, 14.42], [3.87, 6.01, 15.31], [1.34, 9.62, 15.31], [0.0, 7.81, 16.28], [2.6, 5.21, 16.28], [1.81, 6.47, 17.24], [3.4, 9.16, 17.24], [0.8, 9.16, 18.13], [4.41, 6.47, 18.13], [2.6, 7.81, 19.1], [0.0, 5.21, 19.1], [3.95, 9.62, 20.07], [1.26, 6.01, 20.07], [1.28, 8.62, 20.94], [3.93, 7.04, 20.94], [2.59, 5.24, 21.9], [5.21, 7.85, 21.89], [4.45, 9.11, 22.86], [0.73, 6.55, 22.85], [3.31, 6.49, 23.79], [1.84, 9.01, 23.76], [5.18, 5.3, 24.63], [2.63, 7.8, 24.8], [1.44, 6.88, 25.76], [4.18, 8.28, 25.52], [0.88, 14.48, 6.84], [4.33, 11.58, 6.85], [2.6, 13.02, 7.87], [5.21, 10.42, 7.82], [3.92, 14.74, 8.72], [1.28, 11.31, 8.72], [1.26, 13.87, 9.66], [3.96, 12.18, 9.66], [2.6, 10.42, 10.6], [5.21, 13.02, 10.6], [4.41, 14.27, 11.57], [0.8, 11.78, 11.57], [3.4, 11.76, 12.48], [1.81, 14.28, 12.48], [0.0, 10.42, 13.45], [2.6, 13.02, 13.45], [1.34, 12.22, 14.42], [3.87, 13.82, 14.42], [3.87, 11.22, 15.31], [1.34, 14.83, 15.31], [0.0, 13.02, 16.28], [2.6, 10.42, 16.28], [1.81, 11.68, 17.24], [3.4, 14.37, 17.24], [0.8, 14.37, 18.13], [4.41, 11.68, 18.13], [2.6, 13.02, 19.1], [0.0, 10.42, 19.1], [3.95, 14.83, 20.07], [1.26, 11.22, 20.07], [1.28, 13.82, 20.99], [3.96, 12.22, 21.02], [2.64, 10.42, 21.98], [0.04, 13.01, 21.96], [4.46, 14.26, 22.95], [0.86, 11.78, 22.94], [3.45, 11.71, 23.96], [1.88, 14.38, 23.89], [5.38, 10.45, 24.88], [2.69, 13.08, 24.84], [1.4, 12.44, 25.85], [3.93, 13.84, 25.82], [3.07, 0.52, 49.06], [3.1, 6.38, 48.81], [1.56, 14.48, 48.77], [4.17, 14.23, 48.46], [0.3, 6.74, 48.55], [2.89, 8.31, 48.03], [4.91, 1.58, 48.37], [2.9, 12.23, 47.71], [1.8, 4.9, 47.51], [0.38, 14.26, 47.68], [2.12, 1.61, 47.34], [4.3, 4.81, 47.47], [0.42, 5.71, 47.31], [4.22, 10.4, 47.01], [0.54, 1.39, 46.99], [3.0, 9.35, 46.81], [0.65, 12.84, 46.99], [1.73, 10.34, 46.71], [0.35, 15.44, 46.56], [3.04, 3.46, 46.02], [0.41, 6.31, 45.76], [0.11, 2.34, 45.78], [3.3, 12.6, 45.55], [3.13, 8.47, 45.43], [0.34, 11.34, 45.08], [2.85, 14.94, 44.49], [1.68, 4.43, 44.32], [2.73, 1.95, 44.15], [0.46, 5.49, 44.36], [3.02, 13.35, 44.16], [4.33, 4.58, 44.11], [3.03, 8.97, 43.91], [4.24, 10.0, 43.54], [1.7, 12.77, 43.43], [2.88, 0.52, 43.44], [1.68, 9.77, 43.5], [0.36, 2.47, 43.36], [4.26, 13.02, 43.19], [0.7, 6.33, 43.01], [3.25, 7.76, 42.88], [4.23, 0.57, 42.53], [1.68, 0.46, 42.33], [2.95, 5.45, 42.2], [0.33, 8.35, 41.99], [2.96, 11.31, 41.75], [0.34, 14.21, 41.54], [1.61, 3.56, 41.41], [4.27, 3.46, 41.2], [0.04, 11.9, 40.85], [2.6, 13.33, 40.73], [4.24, 6.63, 40.55], [2.93, 1.55, 40.38], [1.62, 9.88, 40.23], [0.41, 3.5, 40.29], [1.6, 6.88, 40.31], [4.26, 9.65, 40.2], [0.26, 10.68, 39.83], [4.2, 15.08, 39.66], [0.27, 6.32, 39.56], [2.88, 14.19, 39.4], [0.64, 2.14, 39.49], [1.63, 15.2, 39.33], [0.42, 4.74, 39.25], [2.94, 8.22, 38.72], [0.24, 11.14, 38.27], [-0.02, 7.13, 38.21], [3.29, 1.7, 38.1], [3.02, 13.31, 38.04], [0.33, 0.61, 37.59], [2.84, 4.09, 37.06], [1.64, 9.26, 36.98], [2.63, 6.69, 36.82], [0.39, 10.27, 36.91], [3.0, 2.51, 36.75], [4.27, 9.37, 36.64], [3.0, 13.77, 36.48], [4.21, 14.8, 36.11], [1.67, 1.95, 36.0], [2.86, 5.32, 36.02], [1.65, 14.57, 36.08], [0.33, 7.27, 35.93], [4.23, 2.2, 35.76], [0.67, 11.13, 35.58], [3.22, 12.56, 35.45], [4.2, 5.37, 35.1], [1.65, 5.26, 34.9], [2.92, 10.25, 34.77], [0.3, 13.14, 34.56], [2.94, 0.48, 34.32], [0.31, 3.38, 34.11], [1.58, 8.36, 33.98], [4.25, 8.25, 33.77], [0.01, 1.07, 33.42], [2.57, 2.5, 33.3], [4.21, 11.43, 33.12], [2.9, 6.35, 32.96], [1.59, 14.68, 32.8], [0.38, 8.26, 32.88], [1.49, 11.71, 32.7], [4.26, 14.44, 32.74], [0.25, 15.5, 32.37], [4.18, 4.2, 32.18], [0.16, 11.05, 32.04], [2.83, 3.32, 31.96], [0.59, 6.81, 32.23], [1.66, 4.44, 31.94], [0.4, 9.46, 31.8], [2.91, 13.1, 31.28], [0.21, 0.39, 30.83], [-0.28, 11.65, 30.59], [3.45, 7.01, 30.71], [2.76, 2.32, 30.69], [0.2, 5.34, 30.28], [3.18, 8.87, 28.65], [1.41, 13.93, 29.69], [2.28, 11.35, 28.47], [0.23, 15.04, 29.51], [3.02, 7.28, 29.2], [4.13, 14.09, 29.44], [2.8, 2.94, 29.16], [4.12, 3.84, 29.1], [1.47, 6.93, 28.99], [2.89, 10.16, 27.61], [1.47, 3.81, 28.9], [0.14, 12.38, 28.39], [4.06, 6.53, 28.22], [0.38, 0.15, 28.08], [2.96, 1.83, 28.02], [4.38, 10.52, 27.03], [1.93, 9.57, 26.41], [0.11, 2.33, 27.72], [0.26, 8.22, 27.61]], "largest_force_eV_per_A": 0.061}, "notes_on_the_results": {"warnings": ["Alone, the slab of La₂Si₂O₇ has states deep in its gap, as a face that isn't fully reconstructed does. Its bare levels, the dipole and the work may therefore be far from a real surface's, and so may the line-up where the crystals hardly bond.", "The joined cell has rearranged, moving an atom of O in La₂Si₂O₇ by 1.2 Å, and another search could end elsewhere."]}, "run_times": ["structure search with the learned potential PET-MAD and D3 (258 atoms): 660 s on 16 vCPUs (AMD EPYC).", "r²SCAN+rVV10 potentials and edges of a bulk crystal in our DFT code, 2 runs (12 to 44 atoms): 6 to 11 s each on 16 vCPUs (AMD EPYC).", "HSE06 band edges of a bulk crystal in our DFT code (12 atoms): 10 s on 16 vCPUs (AMD EPYC).", "HSE06 band edges of a bulk crystal in our DFT code (44 atoms): 19 s on 60 vCPUs (AMD EPYC).", "r²SCAN+rVV10 relaxation of a slab in our DFT code, 3 runs (126 to 258 atoms): 328 to 1,932 s each on 16 vCPUs (AMD EPYC, Intel Xeon).", "r²SCAN+rVV10 single point of a slab in our DFT code, 3 runs (126 to 258 atoms): 55 to 287 s each on 16 vCPUs (AMD EPYC, Intel Xeon)."]}